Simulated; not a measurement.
{"material": "Amm2 BaTiO₃(010) on Fm-3m SrS(100)", "family": "junctions of semiconductors and insulators", "design": {"substrate": "SrS", "film": "BaTiO3 Amm2", "fit": 1}, "method": "One abrupt interface between two stoichiometric slabs in vacuum, at 0 K, with the film strained to the substrate. Indices are on the axes of each space group's standard setting. Each crystal was relaxed beforehand in r²SCAN+rVV10 in VASP. The learned potential PET-MAD ranked its faces and endings, and with D3 chose the arrangement, and but for magnetic metals and some other magnets set the film's thinning and inner displacements and each slab's far face, which DFT holds as they are. r²SCAN+rVV10 in our DFT code (PAW, 480 eV, dipole correction) relaxed up to 6 Å on each side of the interface, and the same atoms of each slab alone, for up to three pairs of endings. The values are those of the pair with the highest work of separation less the cost of its two cuts, which is the potential's less what the bare slabs gain in DFT. Band edges are those of the unstrained bulk crystals in HSE06, plus any spin–orbit shift from r²SCAN in VASP, lined up by the atoms' potentials in each slab's middle, and followed to the interface along any field there.", "check_against_measurements": {"summary": "The valence offsets were compared with published measurements on 103 pairs, whatever face was measured, and the conduction offsets on 40, many of them derived from measured gaps. They were 0.91 and 0.93 eV off (root mean square). Half of the valence offsets were within 0.38 eV, but 19 missed by over 1 eV, and the worst by 3.9 eV. Sorted afterwards, those with a face that is said to be made neutral by a partly filled plane, or with a warning of a field, did no better than predicting no change, and those with a gap of over 6 eV were about 1.2 eV off. The work and the dipole are unchecked. About a fifth of the library was added after this comparison: most of its magnets, ordered alloys and semimetals, every crystal of over 24 atoms, and those with Pr, Nd or a noble gas.", "properties": {"valence offset": {"bar": "missed, with a mean error in a change of 0.92 eV, against a bar of 0.35 and 1.76 for predicting no change", "least_change_taken_as_resolved": "0.95 eV"}, "conduction offset": {"bar": "missed, with a mean error in a change of 0.70 eV, against a bar of 0.35 and 1.42 for predicting no change", "least_change_taken_as_resolved": "0.95 eV"}}}, "known_limit": "Our DFT code often warns that a k-mesh, which is shifted off Γ, lacks the crystal's symmetry. For 107 bulk crystals with that warning, the HSE06 gaps were within 0.1 eV of VASP's. Its effect on the slabs is untested.", "warnings": ["Nothing tests how far the two crystals would react in time, or whether this interface could be grown. Other faces, endings or oxygen contents can give very different values."], "caution": "Some of these results are doubtful; see the notes after them.", "substrate": {"formula": "SrS", "space_group": "Fm-3m", "lattice_lengths_A": [6.025, 6.025, 6.025], "face": "(100)", "cells_in_the_ending": 1, "outer_planes_before_relaxing": "SrS, SrS at 3.0 Å", "on_the_relaxed_bare_face": "each element's outermost atom lies at a depth of 0.0 Å for S and 0.1 Å for Sr", "hse06_gap_eV": 3.42, "r2scan_rvv10_gap_without_spin_orbit_coupling_eV": 2.86, "spin_orbit_coupling_included": true, "bare_ionisation_energy_eV": 5.22, "bare_electron_affinity_eV": 1.8}, "film": {"formula": "BaTiO3", "space_group": "Amm2", "lattice_lengths_A": [3.972, 5.668, 5.683], "face": "(010)", "cells_in_the_ending": 1, "outer_planes_before_relaxing": "O, BaTiO at 1.4 Å, O₂ at 2.8 Å (the cut goes through a plane of O₂, and leaves it partly filled, with O)", "on_the_relaxed_bare_face": "each element's outermost atom lies at a depth of 0.0 Å for O, 1.1 Å for Ba and 1.2 Å for Ti", "note": "The lattice lengths are the unstrained crystal's, and the bare levels the strained film's.", "hse06_gap_eV": 3.52, "r2scan_rvv10_gap_without_spin_orbit_coupling_eV": 2.44, "spin_orbit_coupling_included": true, "bare_ionisation_energy_eV": 7.13, "bare_electron_affinity_eV": 3.62}, "fit": "5 cells of BaTiO₃(010) on 6 of SrS(100), with [201] along [01-3], in 108.9 Å² and 247 atoms; the film is strained by +0.6% and −4.1% in the plane and +1.9% along its normal", "values": {"valence_offset_eV": -1.47, "conduction_offset_eV": -1.37, "work_of_separation_J_per_m2": 0.53, "shortest_distance_across_A": 2.47, "interface_dipole_eV": 0.45, "alignment": "staggered (type II), with the lower conduction edge in BaTiO₃ and the higher valence edge in SrS"}, "standard_errors": {}, "definitions": {"valence_offset_eV": "The film's valence edge less the substrate's.", "conduction_offset_eV": "The film's conduction edge less the substrate's.", "work_of_separation_J_per_m2": "The energy to part the interface into two relaxed slabs, with the film still strained.", "shortest_distance_across_A": "The shortest distance between an atom of the substrate and one of the film.", "interface_dipole_eV": "How far joining raises the film's levels against the substrate's, from where a common vacuum level puts them."}, "search": ["the learned potential PET-MAD, with D3's dispersion, relaxed 32 placings, and has a work of separation of 0.58 J/m² for this one", "SrS ends, before relaxing and in one cell of its face, in SrS, SrS at 3.0 Å", "BaTiO₃ ends, before relaxing and in one cell of its face, in O, BaTiO at 1.4 Å, O₂ at 2.8 Å (the cut goes through a plane of O₂, and leaves it partly filled, with O)"], "other_endings": [], "bonding": "shortest distance across 2.47 Å (O–Sr, the film's atom first); contacts within 1.17 times their covalent radii and 0.7 Å of both atoms' shortest: O–Sr 3.7 per nm² at 2.47–2.62 Å, Ba–S 3.7 per nm² at 3.35–3.73 Å, Ba–Sr 1.8 per nm² at 3.84–3.92 Å", "structure": {"cell_A": [[4.26, 8.521, 0.0], [-8.521, 8.521, 0.0], [0.0, 0.0, 50.4]], "symbols": "Sr S Sr S Sr S Sr S Sr S Sr S Sr S Sr S Sr S Sr S Sr S Sr S Sr S Sr S Sr S Sr S Sr S Sr S Sr S Sr S Sr S Sr S Sr S Sr S Sr S Sr S Sr S Sr S Sr S Sr S Sr S Sr S Sr S Sr S Sr S Sr S O Ba Ti O O O Ba Ti O O O Ba Ti O O O Ba Ti O O O Ba Ti O O O Ba Ti O O O Ba Ti O O O Ba Ti O O O Ba Ti O O O Ba Ti O O O Ba Ti O O O Ba Ti O O O Ba Ti O O O Ba Ti O O O Ba Ti O O O Ba Ti O O O Ba Ti O O O Ba Ti O O O Ba Ti O O O Ba Ti O O O Ba Ti O O O Ba Ti O O O Ba Ti O O O Ba Ti O O O Ba Ti O O O Ba Ti O O O Ba Ti O O O Ba Ti O O O Ba Ti O O O Ba Ti O O O Ba Ti O O O Ba Ti O O O Ba Ti O O O Ba Ti O O O Ba Ti O O", "substrate_atoms": 72, "positions_from_the_learned_potential_A": [[-2.13, 6.39, 6.66], [-4.26, 8.52, 6.62], [-4.26, 4.26, 9.6], [-2.13, 6.39, 9.62], [-2.13, 6.39, 12.63], [-4.26, 4.26, 12.63], [-4.26, 4.26, 15.64], [-2.13, 6.39, 15.64], [-2.08, 6.35, 18.73], [-0.02, 12.79, 18.59], [-0.06, 12.81, 21.49], [-2.03, 6.15, 21.78], [-2.13, 10.65, 6.66], [-4.26, 12.78, 6.62], [-4.26, 8.52, 9.6], [-2.13, 10.65, 9.62], [-2.13, 10.65, 12.63], [-4.26, 8.52, 12.63], [-4.26, 8.52, 15.64], [-2.13, 10.65, 15.64], [-2.17, 10.66, 18.71], [-4.19, 8.5, 18.66], [-4.16, 8.4, 21.8], [-2.19, 10.8, 21.78], [-6.39, 6.39, 6.66], [-8.52, 8.52, 6.62], [-4.26, 12.78, 9.6], [-6.39, 6.39, 9.62], [-2.13, 14.91, 12.63], [-4.26, 12.78, 12.63], [-4.26, 12.78, 15.64], [-2.13, 14.91, 15.64], [-6.39, 6.42, 18.59], [-4.3, 12.81, 18.64], [-4.33, 12.89, 21.69], [-6.45, 6.5, 21.4], [-6.39, 10.65, 6.66], [0.0, 4.26, 6.62], [-8.52, 8.52, 9.6], [-6.39, 10.65, 9.62], [-6.39, 10.65, 12.63], [0.0, 0.0, 12.63], [0.0, 0.0, 15.64], [-6.39, 10.65, 15.64], [-6.34, 10.63, 18.69], [4.23, 8.52, 18.56], [-0.0, 0.05, 21.42], [-6.29, 10.51, 21.65], [2.13, 6.39, 6.66], [0.0, 8.52, 6.62], [0.0, 4.26, 9.6], [2.13, 6.39, 9.62], [2.13, 6.39, 12.63], [-0.0, 4.26, 12.63], [-0.0, 4.26, 15.64], [2.13, 6.39, 15.64], [2.09, 6.39, 18.72], [0.06, 4.24, 18.68], [0.06, 4.05, 21.85], [2.07, 6.56, 22.04], [-2.13, 2.13, 6.66], [-4.26, 4.26, 6.62], [0.0, 8.52, 9.6], [-2.13, 2.13, 9.62], [2.13, 10.65, 12.63], [-0.0, 8.52, 12.63], [-0.0, 8.52, 15.64], [2.13, 10.65, 15.64], [-2.14, 2.15, 18.61], [-0.03, 8.52, 18.66], [-0.02, 8.68, 21.72], [2.09, 10.66, 21.45], [-1.86, 14.35, 43.78], [-3.78, 5.41, 42.69], [-6.66, 6.91, 42.54], [-5.17, 8.18, 42.67], [-1.9, 14.43, 41.12], [-7.47, 8.52, 41.13], [-5.06, 7.98, 39.67], [0.52, 1.07, 39.72], [-3.84, 5.53, 39.7], [-7.45, 8.49, 38.3], [-1.92, 14.45, 38.21], [-3.78, 5.42, 36.81], [-6.72, 7.05, 36.81], [-5.12, 8.09, 36.81], [-1.92, 14.45, 35.41], [-7.45, 8.49, 35.32], [-5.06, 7.98, 33.92], [0.52, 1.09, 33.92], [-3.84, 5.53, 33.92], [-7.45, 8.49, 32.52], [-1.92, 14.45, 32.43], [-3.78, 5.42, 31.03], [-6.72, 7.05, 31.03], [-5.12, 8.09, 31.03], [-1.92, 14.45, 29.64], [-7.45, 8.48, 29.51], [-5.09, 7.99, 28.19], [0.52, 1.06, 28.1], [-3.82, 5.54, 28.14], [-7.51, 8.54, 26.69], [-1.93, 14.48, 26.8], [-3.68, 5.5, 25.18], [-6.64, 6.87, 25.29], [-5.25, 8.18, 25.19], [-1.72, 14.18, 24.2], [-0.16, 2.42, 43.78], [-6.33, 10.52, 42.69], [-0.7, 3.51, 42.54], [0.8, 4.77, 42.67], [-0.2, 2.5, 41.12], [-1.51, 5.11, 41.13], [0.9, 4.57, 39.67], [-2.03, 6.18, 39.72], [-6.4, 10.64, 39.7], [-1.49, 5.08, 38.3], [-0.21, 2.52, 38.21], [-6.34, 10.53, 36.81], [-0.75, 3.64, 36.81], [0.84, 4.68, 36.81], [-0.21, 2.52, 35.41], [-1.49, 5.08, 35.32], [0.91, 4.57, 33.92], [-2.03, 6.2, 33.92], [-6.4, 10.65, 33.92], [-1.49, 5.08, 32.52], [-0.21, 2.52, 32.43], [-6.34, 10.53, 31.03], [-0.75, 3.64, 31.03], [0.84, 4.68, 31.03], [-0.22, 2.55, 29.63], [-1.47, 5.09, 29.52], [0.92, 4.59, 28.15], [-2.03, 6.2, 28.15], [-6.41, 10.67, 28.13], [-1.46, 5.11, 26.7], [-0.2, 2.51, 26.68], [-6.38, 10.55, 25.02], [-0.74, 3.57, 25.34], [0.8, 4.8, 25.09], [-0.22, 2.57, 23.98], [-2.72, 7.53, 43.78], [-0.37, 7.11, 42.69], [-3.26, 8.62, 42.54], [-1.76, 9.89, 42.67], [-2.76, 7.61, 41.12], [-4.06, 10.23, 41.13], [-1.65, 9.68, 39.67], [-4.59, 11.29, 39.72], [-0.43, 7.23, 39.7], [-4.05, 10.19, 38.3], [-2.77, 7.64, 38.21], [-0.37, 7.12, 36.81], [-3.31, 8.76, 36.81], [-1.71, 9.79, 36.81], [-2.77, 7.64, 35.41], [-4.05, 10.19, 35.32], [-1.65, 9.68, 33.92], [-4.59, 11.31, 33.92], [-0.43, 7.24, 33.92], [-4.05, 10.19, 32.52], [-2.77, 7.64, 32.43], [-0.37, 7.12, 31.03], [-3.31, 8.76, 31.03], [-1.71, 9.79, 31.03], [-2.76, 7.65, 29.63], [-4.05, 10.2, 29.49], [-1.65, 9.7, 28.21], [-4.63, 11.32, 28.14], [-0.44, 7.26, 28.1], [-4.14, 10.23, 26.67], [-2.78, 7.58, 26.68], [-0.44, 7.12, 25.1], [-3.33, 8.77, 25.44], [-1.74, 9.89, 25.43], [-2.93, 7.99, 23.94], [-5.27, 12.65, 43.78], [-2.93, 12.22, 42.69], [-5.81, 13.73, 42.54], [-4.32, 15.0, 42.67], [-5.31, 12.73, 41.12], [1.9, 6.82, 41.13], [-4.21, 14.8, 39.67], [1.38, 7.88, 39.72], [-2.99, 12.34, 39.7], [1.92, 6.78, 38.3], [-5.32, 12.75, 38.21], [-2.93, 12.24, 36.81], [2.65, 5.35, 36.81], [-4.27, 14.91, 36.81], [-5.32, 12.75, 35.41], [1.92, 6.79, 35.32], [-4.21, 14.79, 33.92], [1.38, 7.9, 33.92], [-2.99, 12.35, 33.92], [1.92, 6.78, 32.52], [-5.32, 12.75, 32.43], [-2.93, 12.24, 31.03], [2.65, 5.35, 31.03], [-4.27, 14.91, 31.03], [-5.31, 12.75, 29.62], [1.92, 6.77, 29.49], [-4.22, 14.8, 28.15], [1.38, 7.89, 28.1], [-3.0, 12.33, 28.09], [1.89, 6.86, 26.64], [-5.34, 12.79, 26.63], [-2.9, 12.18, 25.21], [-5.81, 13.79, 25.18], [-4.28, 15.03, 25.12], [-5.17, 12.66, 23.99], [0.69, 9.24, 43.78], [3.04, 8.81, 42.69], [0.15, 10.32, 42.54], [-2.61, 3.07, 42.67], [0.65, 9.32, 41.12], [-0.65, 11.93, 41.13], [-2.51, 2.87, 39.67], [-1.18, 12.99, 39.72], [2.97, 8.94, 39.7], [-0.64, 11.9, 38.3], [0.64, 9.34, 38.21], [3.04, 8.83, 36.81], [0.1, 10.46, 36.81], [-2.56, 2.98, 36.81], [0.64, 9.34, 35.41], [-0.64, 11.9, 35.32], [-2.5, 2.86, 33.92], [-1.18, 13.02, 33.92], [2.97, 8.94, 33.92], [-0.64, 11.9, 32.52], [0.64, 9.34, 32.43], [3.04, 8.83, 31.03], [0.1, 10.46, 31.03], [-2.56, 2.98, 31.03], [0.64, 9.35, 29.64], [-0.64, 11.9, 29.51], [-2.5, 2.88, 28.2], [-1.19, 13.03, 28.12], [2.96, 8.95, 28.14], [-0.61, 11.99, 26.68], [0.69, 9.37, 26.73], [2.97, 8.84, 25.09], [0.12, 10.39, 25.38], [-2.62, 3.09, 25.19], [0.53, 9.27, 24.06]], "relaxed_positions_A": [[-2.13, 6.39, 6.66], [-4.26, 8.52, 6.62], [-4.26, 4.26, 9.6], [-2.13, 6.39, 9.62], [-2.13, 6.39, 12.63], [-4.26, 4.26, 12.63], [-4.26, 4.26, 15.64], [-2.13, 6.39, 15.64], [-2.08, 6.35, 18.71], [-0.02, 12.79, 18.59], [-0.07, 12.8, 21.48], [-2.02, 6.13, 21.81], [-2.13, 10.65, 6.66], [-4.26, 12.78, 6.62], [-4.26, 8.52, 9.6], [-2.13, 10.65, 9.62], [-2.13, 10.65, 12.63], [-4.26, 8.52, 12.63], [-4.26, 8.52, 15.64], [-2.13, 10.65, 15.64], [-2.17, 10.66, 18.69], [-4.19, 8.5, 18.68], [-4.15, 8.4, 21.79], [-2.2, 10.81, 21.82], [-6.39, 6.39, 6.66], [-8.52, 8.52, 6.62], [-4.26, 12.78, 9.6], [-6.39, 6.39, 9.62], [-2.13, 14.91, 12.63], [-4.26, 12.78, 12.63], [-4.26, 12.78, 15.64], [-2.13, 14.91, 15.64], [-6.39, 6.41, 18.58], [-4.31, 12.81, 18.66], [-4.34, 12.9, 21.69], [-6.46, 6.5, 21.42], [-6.39, 10.65, 6.66], [0.0, 4.26, 6.62], [-8.52, 8.52, 9.6], [-6.39, 10.65, 9.62], [-6.39, 10.65, 12.63], [0.0, 0.0, 12.63], [0.0, 0.0, 15.64], [-6.39, 10.65, 15.64], [-6.34, 10.63, 18.67], [4.22, 8.51, 18.57], [-0.0, 0.06, 21.43], [-6.29, 10.51, 21.67], [2.13, 6.39, 6.66], [0.0, 8.52, 6.62], [0.0, 4.26, 9.6], [2.13, 6.39, 9.62], [2.13, 6.39, 12.63], [0.0, 4.26, 12.63], [0.0, 4.26, 15.64], [2.13, 6.39, 15.64], [2.09, 6.4, 18.63], [0.07, 4.25, 18.71], [0.05, 4.03, 21.86], [2.08, 6.6, 22.36], [-2.13, 2.13, 6.66], [-4.26, 4.26, 6.62], [0.0, 8.52, 9.6], [-2.13, 2.13, 9.62], [2.13, 10.65, 12.63], [0.0, 8.52, 12.63], [0.0, 8.52, 15.64], [2.13, 10.65, 15.64], [-2.14, 2.15, 18.6], [-0.02, 8.51, 18.68], [-0.03, 8.69, 21.73], [2.09, 10.66, 21.44], [-1.87, 14.37, 43.77], [-3.79, 5.42, 42.67], [-6.67, 6.93, 42.53], [-5.18, 8.2, 42.66], [-1.91, 14.45, 41.11], [-7.48, 8.54, 41.12], [-5.07, 8.0, 39.65], [0.51, 1.08, 39.71], [-3.85, 5.54, 39.69], [-7.46, 8.51, 38.29], [-1.93, 14.47, 38.2], [-3.79, 5.44, 36.8], [-6.73, 7.07, 36.8], [-5.13, 8.11, 36.8], [-1.93, 14.47, 35.4], [-7.46, 8.51, 35.31], [-5.07, 7.99, 33.91], [0.51, 1.1, 33.91], [-3.85, 5.55, 33.91], [-7.46, 8.51, 32.51], [-1.93, 14.47, 32.42], [-3.79, 5.44, 31.02], [-6.73, 7.07, 31.02], [-5.13, 8.11, 31.02], [-1.92, 14.47, 29.65], [-7.45, 8.5, 29.51], [-5.1, 8.0, 28.18], [0.51, 1.07, 28.09], [-3.83, 5.55, 28.15], [-7.51, 8.54, 26.69], [-1.92, 14.48, 26.81], [-3.65, 5.51, 25.14], [-6.63, 6.86, 25.29], [-5.24, 8.17, 25.21], [-1.7, 14.17, 24.22], [-0.17, 2.44, 43.77], [-6.34, 10.53, 42.67], [-0.71, 3.52, 42.53], [0.79, 4.79, 42.66], [-0.21, 2.52, 41.11], [-1.52, 5.13, 41.12], [0.89, 4.59, 39.65], [-2.04, 6.2, 39.71], [-6.41, 10.66, 39.69], [-1.5, 5.1, 38.29], [-0.22, 2.54, 38.2], [-6.35, 10.55, 36.8], [-0.76, 3.66, 36.8], [0.83, 4.7, 36.8], [-0.22, 2.54, 35.4], [-1.5, 5.1, 35.31], [0.9, 4.59, 33.91], [-2.04, 6.22, 33.91], [-6.41, 10.66, 33.91], [-1.5, 5.1, 32.51], [-0.22, 2.54, 32.42], [-6.35, 10.55, 31.02], [-0.76, 3.66, 31.02], [0.83, 4.7, 31.02], [-0.22, 2.56, 29.64], [-1.48, 5.1, 29.53], [0.92, 4.6, 28.12], [-2.03, 6.2, 28.13], [-6.42, 10.68, 28.14], [-1.46, 5.11, 26.7], [-0.21, 2.5, 26.7], [-6.38, 10.54, 25.02], [-0.74, 3.55, 25.34], [0.8, 4.76, 25.12], [-0.21, 2.54, 23.99], [-2.72, 7.55, 43.77], [-0.38, 7.13, 42.67], [-3.27, 8.64, 42.53], [-1.77, 9.9, 42.66], [-2.77, 7.63, 41.11], [-4.07, 10.24, 41.12], [-1.66, 9.7, 39.65], [-4.6, 11.31, 39.71], [-0.44, 7.25, 39.69], [-4.06, 10.21, 38.29], [-2.78, 7.65, 38.2], [-0.38, 7.14, 36.8], [-3.32, 8.77, 36.8], [-1.72, 9.81, 36.8], [-2.78, 7.65, 35.4], [-4.06, 10.21, 35.31], [-1.66, 9.7, 33.91], [-4.6, 11.33, 33.91], [-0.44, 7.25, 33.91], [-4.06, 10.21, 32.51], [-2.78, 7.65, 32.42], [-0.38, 7.14, 31.02], [-3.32, 8.77, 31.02], [-1.72, 9.81, 31.02], [-2.77, 7.67, 29.63], [-4.06, 10.21, 29.5], [-1.66, 9.71, 28.2], [-4.63, 11.33, 28.12], [-0.45, 7.27, 28.11], [-4.14, 10.23, 26.67], [-2.78, 7.57, 26.69], [-0.43, 7.11, 25.08], [-3.32, 8.76, 25.44], [-1.74, 9.88, 25.46], [-2.92, 7.99, 23.95], [-5.28, 12.66, 43.77], [-2.94, 12.24, 42.67], [-5.82, 13.75, 42.53], [-4.33, 15.01, 42.66], [-5.32, 12.74, 41.11], [1.89, 6.84, 41.12], [-4.22, 14.81, 39.65], [1.37, 7.9, 39.71], [-3.0, 12.36, 39.69], [1.91, 6.8, 38.29], [-5.33, 12.77, 38.2], [-2.94, 12.25, 36.8], [2.64, 5.36, 36.8], [-4.28, 14.92, 36.8], [-5.33, 12.77, 35.4], [1.91, 6.8, 35.31], [-4.22, 14.81, 33.91], [1.37, 7.92, 33.91], [-3.0, 12.37, 33.91], [1.91, 6.8, 32.51], [-5.33, 12.77, 32.42], [-2.94, 12.25, 31.02], [2.64, 5.36, 31.02], [-4.28, 14.92, 31.02], [-5.32, 12.77, 29.62], [1.91, 6.78, 29.5], [-4.24, 14.81, 28.12], [1.37, 7.9, 28.09], [-2.99, 12.34, 28.09], [1.88, 6.87, 26.64], [-5.34, 12.79, 26.63], [-2.9, 12.18, 25.21], [-5.81, 13.78, 25.14], [-4.26, 15.0, 25.14], [-5.15, 12.62, 24.0], [0.68, 9.26, 43.77], [3.03, 8.83, 42.67], [0.14, 10.34, 42.53], [-2.62, 3.09, 42.66], [0.64, 9.33, 41.11], [-0.66, 11.95, 41.12], [-2.52, 2.88, 39.65], [-1.19, 13.01, 39.71], [2.96, 8.95, 39.69], [-0.65, 11.91, 38.29], [0.63, 9.36, 38.2], [3.03, 8.85, 36.8], [0.09, 10.48, 36.8], [-2.57, 2.99, 36.8], [0.63, 9.36, 35.4], [-0.65, 11.91, 35.31], [-2.51, 2.88, 33.91], [-1.19, 13.03, 33.91], [2.96, 8.96, 33.91], [-0.65, 11.91, 32.51], [0.63, 9.36, 32.42], [3.03, 8.85, 31.02], [0.09, 10.48, 31.02], [-2.57, 2.99, 31.02], [0.63, 9.37, 29.64], [-0.64, 11.91, 29.51], [-2.51, 2.89, 28.19], [-1.19, 13.04, 28.11], [2.96, 8.95, 28.15], [-0.61, 12.0, 26.68], [0.69, 9.37, 26.74], [2.96, 8.82, 25.04], [0.11, 10.39, 25.39], [-2.62, 3.09, 25.2], [0.51, 9.28, 24.07]], "largest_force_eV_per_A": 0.05}, "notes_on_the_results": {"warnings": ["In the slab of BaTiO₃, the elements' potentials have shifted from the bulk's by amounts that differ by 0.36 eV, and their mean places its edges.", "BaTiO₃'s bare levels, and so the dipole, are those of its partly filled plane, and may be far from a real surface's. So may the line-up, where the crystals hardly bond."]}, "run_times": ["structure search with the learned potential PET-MAD and D3 (247 atoms): 398 s on 16 vCPUs (AMD EPYC).", "r²SCAN+rVV10 potentials and edges of a bulk crystal in our DFT code, 2 runs (2 to 5 atoms): 4 to 17 s each on 16 vCPUs (AMD EPYC, Intel Xeon).", "HSE06 band edges of a bulk crystal in our DFT code, 2 runs (2 to 5 atoms): 4 to 19 s each on 16 vCPUs (AMD EPYC, Intel Xeon).", "r²SCAN+rVV10 relaxation of a slab in our DFT code, 3 runs (72 to 247 atoms): 47 to 884 s each on 16 vCPUs (AMD EPYC).", "r²SCAN+rVV10 single point of a slab in our DFT code, 3 runs (72 to 247 atoms): 52 to 797 s each on 16 vCPUs (AMD EPYC, Intel Xeon)."]}